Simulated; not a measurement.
{"property": "segregation of a dopant, solute or vacancy to a planar fault", "host": "InAs", "host_structure": "zinc-blende", "fault": "coherent twin boundary on (1 1 1)", "guest": "Be on a site of In, at a charge of −1", "series": ["Guests on sites of In at the coherent twin boundary on (1 1 1) in zinc-blende InAs"], "definition": "A segregation energy is that of the cell with the guest at a site, less that with it at the reference, 8.4 Å from the fault's middle. A negative one means that the fault binds the guest. The twin is a rotated one, which keeps the crystal's polarity. The cell has a uniform background of opposite charge, and no free carriers. The record is for this charge alone, which needn't be the stable one. The fault is polar: in r²SCAN an electron's potential energy steps by +0.012 eV across it, as the height rises towards the cation face. So a negative guest lies 0.012 eV higher anywhere above the fault, until free carriers screen the step. Its energies are shifted to count from the crystal on the other side, with the repeated cell's own field taken out. Every method takes r²SCAN's step, so they agree more than they otherwise would.", "method": "r²SCAN in our DFT code, with plane waves and PAW, in a fixed periodic cell of 240 sites, in which the faults lie 18 Å apart and the guest 15.0 Å from its images. The learned potential PET-MAD, which knows no charge, relaxed 20 starts, with the guest or its neighbours pushed off each site. r²SCAN relaxed every atom, from each ideal site, shaken and without symmetry. The plane waves faded out smoothly about a cutoff of 390 eV, with Gaussian smearing of 0.01 eV, and energies are taken to zero width. The k-mesh was 2×2×1, shifted off Γ. Our DFT code's search for lower electronic states ran on each final structure, and included magnetic ones. HSE06 and PBEsol repeated the main sites as single points on r²SCAN's structures, at 300 and 300 eV. The structures were scaled by 0.996 for PBEsol, which brings the pure host to that functional's own volume. As one of a random few per cent, r²SCAN's single points were repeated in VASP 6.6.1, at 520 eV and from our DFT code's moments. There is no spin–orbit coupling, and no vibration or temperature. Neighbours are listed out to 3.23 Å, or to 1.22 times the nearest one's distance if that is more.", "known_errors": "No segregation energy has been checked against a measurement. Wider or longer cells moved ten guests' energies by 0.003 eV (3%) on average, and at most by 0.019. A search with about three times the starts, and harder shakes, changed one of 32 cases drawn at random by over 0.01 eV: an interstitial H, by 0.08. None of those guests had a lone pair.", "segregation_energy_on_the_site_nearest_the_fault's_middle_eV": {"r2SCAN": 0.038, "HSE06": 0.035, "PBEsol": 0.036, "r2SCAN in VASP": 0.04}, "agreement": "The methods agree on the sign. They span 0.005, or 13% of their mean size.", "lowest_site_near_the_fault": {"height_ang": -4.86, "segregation_energy_eV": {"r2SCAN": 0.001, "HSE06": 0.001, "PBEsol": 0.001, "r2SCAN in VASP": 0.0}}, "sites": [{"height_ang": -1.33, "segregation_energy_eV": {"r2SCAN": 0.038, "HSE06": 0.035, "PBEsol": 0.036, "r2SCAN in VASP": 0.04}, "r2SCAN": {"without_the_guest": {"stacking": "hexagonal", "neighbours_ang": "3 As at 2.647, 1 As at 2.654", "bader_charge_e": 0.85}, "neighbours_ang": "3 As at 2.339, 1 As at 2.356", "move_off_the_site_ang": 0.01, "bader_charge_e": 1.57, "gap_on_a_mesh_that_misses_the_band_edges_eV": 1.1}}, {"height_ang": 2.21, "segregation_energy_eV": {"r2SCAN": 0.017, "HSE06": 0.015, "PBEsol": 0.012, "r2SCAN in VASP": 0.021}, "r2SCAN": {"without_the_guest": {"stacking": "cubic", "neighbours_ang": "4 As at 2.645", "bader_charge_e": 0.85}, "neighbours_ang": "2 As at 2.335, 2 As at 2.339", "move_off_the_site_ang": 0.0, "bader_charge_e": 1.57, "gap_on_a_mesh_that_misses_the_band_edges_eV": 1.1}}, {"height_ang": -4.86, "segregation_energy_eV": {"r2SCAN": 0.001, "HSE06": 0.001, "PBEsol": 0.001, "r2SCAN in VASP": 0.0}, "r2SCAN": {"without_the_guest": {"stacking": "cubic", "neighbours_ang": "4 As at 2.645", "bader_charge_e": 0.85}, "neighbours_ang": "2 As at 2.337, 2 As at 2.340", "move_off_the_site_ang": 0.0, "bader_charge_e": 1.57, "gap_on_a_mesh_that_misses_the_band_edges_eV": 1.11}}, {"height_ang": 5.73, "segregation_energy_eV": {"r2SCAN": 0.012}, "r2SCAN": {"without_the_guest": {"stacking": "cubic", "neighbours_ang": "4 As at 2.645", "bader_charge_e": 0.84}, "neighbours_ang": "3 As at 2.337, 1 As at 2.340", "move_off_the_site_ang": 0.0, "bader_charge_e": 1.57, "gap_on_a_mesh_that_misses_the_band_edges_eV": 1.11}}, {"height_ang": -8.38, "role": "the reference", "stands_at_eV": 0.0, "r2SCAN": {"without_the_guest": {"stacking": "cubic", "neighbours_ang": "4 As at 2.645", "bader_charge_e": 0.84}, "neighbours_ang": "3 As at 2.337, 1 As at 2.340", "move_off_the_site_ang": 0.0, "bader_charge_e": 1.57, "gap_on_a_mesh_that_misses_the_band_edges_eV": 1.12}}], "clean_fault_r2SCAN": {"energy_mJ_per_m2": 13.7, "expansion_along_the_normal_ang": 0.008, "volume_for_each_site_ang3": 28.51}, "perfect_crystal_r2SCAN": {"space_group": "F-43m (216)", "unstrained_cell_to_which_the_indices_refer": {"a_ang": 6.109, "b_ang": 6.109, "c_ang": 6.109, "alpha": 90.0, "beta": 90.0, "gamma": 90.0}, "bulk_modulus_at_fixed_shape_and_sites_GPa": 57, "unstrained_gap_eV": 0.09}, "structures_r2SCAN": {"about": "The atoms are those nearest the guest, in Å from it, with z along the fault's normal.", "cell_ang": [[12.959, -7.482, 0.0], [0.0, 14.964, 0.0], [0.0, 0.0, 35.287]], "at_a_height_of_-1.33_ang": ["Be 0.000 0.000 0.000", "As 1.910 1.103 -0.775", "As -0.002 -2.208 -0.775", "As -1.913 1.103 -0.775", "As -0.001 -0.001 2.356", "In 2.123 1.226 -3.408", "In -0.001 -2.454 -3.408", "In -2.126 1.225 -3.408", "In 4.211 0.016 -0.015", "In 2.119 3.640 -0.015", "In 2.091 -3.656 -0.015", "In 2.083 1.202 3.459", "In -2.094 -3.656 -0.015", "In -2.122 3.640 -0.015", "In -4.214 0.015 -0.015", "In -2.086 1.202 3.458", "In -0.001 -2.409 3.459"], "at_the_reference": ["Be 0.000 0.000 0.000", "As -0.001 -0.001 2.335", "As 1.911 1.103 -0.773", "As -0.001 -2.208 -0.772", "As -1.913 1.104 -0.772", "In 0.000 2.406 3.438", "In -2.085 -1.205 3.438", "In 2.084 -1.205 3.438", "In 2.123 1.226 -3.408", "In -0.001 -2.452 -3.408", "In -2.124 1.226 -3.408", "In 2.126 3.638 -0.020", "In 4.213 0.022 -0.020", "In -2.088 -3.661 -0.020", "In 2.087 -3.661 -0.021", "In -4.215 0.022 -0.021", "In -2.128 3.639 -0.021"]}, "run_times": ["r²SCAN relaxation of the perfect crystal, in our DFT code (2 atoms): 10 s on 8 vCPUs (AMD EPYC).", "r²SCAN relaxation of a fault, with single points of it and of the perfect crystal, in our DFT code, 2 runs (20 to 40 atoms): 141 to 866 s each on 16 vCPUs (AMD EPYC, Intel Xeon).", "a search of a guest's sites and forms on the learned potential PET-MAD (240 atoms): 107 s on 16 vCPUs (AMD EPYC).", "r²SCAN runs of the wide cell without a guest, in our DFT code, 2 runs (240 atoms): 132 to 528 s each on 16 vCPUs (AMD EPYC, AMD EPYC 9755).", "r²SCAN relaxation and single point of a guest at one site, in our DFT code, 5 runs (240 atoms): 1,038 to 2,641 s each on 16 vCPUs (AMD EPYC, Intel Xeon).", "HSE06 single points on r²SCAN's structures, in our DFT code (240 atoms): 164 s on one H100.", "PBEsol search for the perfect crystal's volume, in our DFT code (2 atoms): 4 s on 8 vCPUs (AMD EPYC).", "PBEsol single points on r²SCAN's structures, in our DFT code, 4 runs (240 atoms): 655 to 1,157 s each on 16 vCPUs (AMD EPYC 9755, Intel Xeon 6975P-C, Intel Xeon Platinum 8488C)."]}